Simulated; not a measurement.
{"formula": "La3Ge6N11", "space_group": "P4bm", "property": "lattice thermal conductivity", "of": {"temperature_K": 600}, "method": {"name": "the phonons' Boltzmann equation with three-phonon, four-phonon and isotope scattering, and wave-like tunnelling between branches, on forces from r²SCAN", "program": "The DFT code, phono3py 4.13 and FourPhonon 1.3, with our own scripts for the force constants", "known_error": "Our test against measurement left out runs that failed such a check."}, "notes": ["The crystal is taken as perfectly ordered, and any mixing of its elements on one kind of site, as in a solid solution, would usually lower the conductivity, and greatly if their masses differ widely.", "An element's sites are numbered in the order in which the structure lists them.", "Wavevectors q are in the reciprocal axes of the conventional cell.", "The remaining notes are on the crystal's structure and ground state.", "The gap in r²SCAN is typically 20 to 30% too narrow, by our tests."], "caution": "Some of these results are doubtful; see the notes after them.", "structure": {"cell": {"a": 10.536, "c": 5.115}, "sites": [["La", "2a", 0, 0, 0], ["La", "4c", 0.1797, 0.6797, 0.0108], ["Ge", "4c", 0.3811, 0.8811, 0.063], ["Ge", "8d", 0.079, 0.2084, 0.547], ["N", "2b", 0.5, 0, 0.1143], ["N", "4c", 0.3487, 0.8487, 0.7108], ["N", "8d", 0.0788, 0.2214, 0.1877], ["N", "8d", 0.0804, 0.8177, 0.678]], "relaxed_in": "r²SCAN", "starting_structure": "a guess, made by putting other elements into another crystal's structure, and relaxing or resizing it with learned potentials"}, "values": {"conductivity_W_per_m_K": null}, "ground_state": {"method": "r²SCAN", "program": "dft", "energy_above_hull_meV_per_atom": 0, "magnetic_order": "none"}, "notes_on_the_results": {"notes": ["The conductivity isn't settled, since the mesh of phonons is too coarse for it.", "The solution itself came to 1.59 W/(m K), as a mean over directions. That and the figures below may be far off, and count as no values. The force constants were fitted to the forces in 36 randomly displaced supercells, with Born charges found by perturbation theory with r²SCAN.", "By direction, the solution came to 1.41 W/(m K) in the plane of a and b, and 1.95 along c.", "The heat capacity is 2.64 MJ/(m³ K). In displacements as large as classical thermal motion's, the cubic forces are 20% of the harmonic ones. The strongest bonds set that figure, which says little of a loosely held atom. Over all the modes, most of which carry little heat, the phonons' widths are on average 7.2% of their frequencies, and would be 3.4% without four-phonon scattering. Four-phonon collisions make 17% of the scattering of those that carry the heat.", "Half of the heat is carried by phonons below 44 cm⁻¹, and nine tenths below 270, in a spectrum that reaches 1003 and whose widest gap runs from 879 to 983. Half is carried by free paths of over 15 nm, in modes that hold 0.25% of the heat capacity. Half is carried by phonons that are faster than 2.9 km/s, and half by those that live longer than 5.3 ps. These medians follow whichever modes still carry the heat, so more scattering can raise them.", "By frequency, in steps of 100 cm⁻¹ from zero, the shares of the heat are 80, 6, 5, 3, 1 and 1%, with 4% above 600. By branch, counted from the lowest at each wavevector, the first 6 carry 40, 25, 10, 1, 2 and 1%, and the other 114 together 23%.", "These are the 8 modes with the largest shares of the heat on this mesh of 81 wavevectors, each with its number of equivalent wavevectors, its frequency, speed and lifetime, and their joint share: branch 1 at q = (1/3, 0, 0), ×4, 34 cm⁻¹, 3.0 km/s, 18 ps, 13.4%; branch 1 at q = (0, 0, 1/9), ×2, 24 cm⁻¹, 3.1 km/s, 51 ps, 11.3%; branch 2 at q = (0, 0, 1/9), ×2, 24 cm⁻¹, 3.1 km/s, 51 ps, 11.3%; branch 3 at q = (0, 0, 1/9), ×2, 45 cm⁻¹, 5.8 km/s, 10 ps, 7.6%; branch 1 at q = (1/3, 0, 1/9), ×8, 43 cm⁻¹, 2.9 km/s, 5.2 ps, 5.7%; branch 1 at q = (1/3, 1/3, 1/9), ×8, 49 cm⁻¹, 2.6 km/s, 5.3 ps, 4.0%; branch 2 at q = (1/3, 0, 0), ×4, 41 cm⁻¹, 3.6 km/s, 3.0 ps, 3.1%; branch 2 at q = (1/3, 0, 1/9), ×8, 46 cm⁻¹, 3.2 km/s, 2.3 ps, 2.9%. The modes nearest Γ also stand for the longer waves that the mesh misses, so their shares, and those of the lowest frequencies, depend on the mesh. The four-phonon rates are sampled at random, so the lifetime and share of a mode that is scattered mostly that way can be far off.", "It would be 15% higher without four-phonon scattering, 1% higher with one isotope of each element, and the same by relaxation times, which treat every collision as resisting the flow. Tunnelling between modes gives 39% of it, or 0.61 W/(m K), which is left out of the shares of the heat above. Our own correction for the longest sound waves, which phono3py's mesh samples poorly, gives 12% of the conductivity. In grains of 100 nm, whose walls scatter every phonon, it is 1.32 W/(m K), or 83% as much. That includes 0.61 W/(m K) of tunnelling, which was calculated again with the walls' scattering added to the modes' widths. Of the heat in those grains, tunnelling aside, half is carried below 46 cm⁻¹ and nine tenths below 360, and the lowest three branches carry 65%. With tunnelling, the conductivity within such a grain is 1.28 W/(m K) along a, 1.28 along b and 1.39 along c. Tunnelling isn't calculated again for the mean values without four-phonon scattering and with one isotope of each element, but is held at 0.61 W/(m K).", "By the fitted force constants, the lowest optical mode at Γ is 64 cm⁻¹, moving the atoms mostly along c, with 74% of its kinetic energy on La (72% on La2), 15% on Ge (13% on Ge2) and 11% on N; and the lowest mode of the waves that double the cell, at X, is 49 cm⁻¹, moving the atoms mostly along c, with 55% of its kinetic energy on La (45% on La2 and 10% on La1), 33% on Ge (23% on Ge2) and 12% on N. A mode can be low because its atoms are heavy, so these shares needn't show which atom is held most loosely.", "At 600 K its phonons are strongly damped. Heat then also shifts their frequencies, which is left out, and can change the value by a third or more. The widths and the four-phonon share may be too high, and the conductivity too low, since the crystal has stiff bonds, with phonons up to 1003 cm⁻¹, and where such bonds swing, as in a molecular ion, this method can overstate four-phonon scattering.", "A separate calculation of its harmonic spectrum, by frozen waves, found no imaginary mode at its own wavevectors."]}, "run_times": {"this_property": ["Drawing of randomly displaced supercells: 2 s on 4 vCPUs (AMD EPYC).", "r²SCAN single point, 36 runs: from 12 s (160 atoms, 1 k-point) to 71 s (200 atoms, 4 k-points) on 16 vCPUs, summing to 18 min.", "r²SCAN single point, 4 runs (120 atoms, 1 k-point): 23 to 32 s each on 4 vCPUs, summing to 1.9 min.", "r²SCAN DFPT permittivity and Born charges with their ground state (40 atoms, 24 k-points, further k-points of its own for the field's response): 46 s on 16 vCPUs (AMD EPYC).", "phono3py and FourPhonon, phonon Boltzmann transport with three-phonon scattering and randomly sampled four-phonon processes, after a fit of force constants to given forces (40 atoms, 81 three-phonon q-points): 4.8 min on 16 vCPUs (AMD EPYC).", "Together these used 6.5 vCPU-hours."]}}